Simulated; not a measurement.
{"property": "ideal tensile strength", "host": "ZrN", "host_structure": "rock-salt", "load": "tension along [1 1 1]", "series": ["Ideal strengths of rock-salt ZrN", "The ideal strength of rock-salt crystals in tension along [1 1 1]"], "definition": "The crystal is stretched along [1 1 1], which is z, with its atoms and the other five stresses relaxed. The x axis is along [1 -1 0]. The ideal strength is the first peak of the true stress against the engineering strain, along a path that keeps the cell's periodicity and the symmetry that the load leaves. It is an upper bound for a crystal with no defects, and real ones usually fail far below it.", "method": "r²SCAN, PBEsol and RPBE each relaxed the crystal and followed its own path, in VASP 6.6.1 (a patched build), in a cell of 2 atoms with 5,832 k-points and Methfessel–Paxton smearing of 0.2 eV. All values are from plane waves to 600 eV and the PAW datasets Zr_sv_GW and N_GW_new. Stresses were corrected for the basis's Pulay stress. An optimiser of ours relaxed whatever the load's symmetry leaves free, until what was left should change the stress by about 1% or 0.02 GPa, though a point, even the peak, can be some 6% high where the crystal is about to give way. The highest point was then nudged, within that symmetry, and relaxed again more tightly. A fall of under 2% or 0.12 GPa isn't counted as a peak. The peak is the highest calculated point, so its strain can be off by half a step, and its stress can be about 2% low. The runs had no spin, and at the highest stress a start from parallel moments found no lower state. r²SCAN's path was tested near its highest stress, and further back if it was unstable there. The test took the phonons by finite displacements (Phonopy), at the 16 wavevectors of a supercell of 32 atoms with 160 k-points, and long waves in every direction from the elastic constants under that stress. It misses instabilities at other wavevectors, and any that has healed by that strain. Wavevectors are in the conventional cell's reciprocal vectors. A long wave's stiffness isn't given where a phonon at Γ is imaginary. There is no spin–orbit coupling, zero-point motion or temperature.", "known_errors": "On the cases calculated so far, the main method missed its check against published measurements, most of them taken from abstracts or at second hand: the limit in tension should be at least the strength of the best whiskers, nanowires and sheets, and was 2.4 times that at the median of 31 axes. But it was over 10% below in 5, mostly fcc metals along [1 1 0], whose measurements are themselves doubtful. Over all, the order was right in 84% of the pairs whose measurements differ by over 30%. In a sample of cases, a finer k-mesh with less smearing moved most peaks by under 1%, but several metals' by up to 7%. Where a curve pauses, the mesh can also decide whether that pause counts as the first peak, and so change the value severalfold. Single points in a second code, our DFT code, on the same structures gave most peak stresses within 2%, and all over 1 GPa within 6%. A metal's first slope is less certain than its peak. ", "peak_stress_GPa": {"r2SCAN": 94.1, "PBEsol": 93.3, "RPBE": 82.4}, "agreement": "The methods span 11.7 GPa, or 13% of their mean size.", "strain_at_the_peak_percent": {"r2SCAN": 42.5, "PBEsol": 42.5, "RPBE": 42.5}, "how_the_path_ends": {"r2SCAN, PBEsol and RPBE": "The stress passes through a smooth peak."}, "earlier_instability": "In r²SCAN the path becomes unstable at about 19.0% strain and 58.8 GPa, which is 62% of its highest stress, by a soft phonon at q = (0.5, 0.5, 0). Beyond that the crystal would leave this path. It may fail there, or turn into a less symmetric form that carries more, which wasn't followed.", "peak_stress_over_modulus_under_this_load_r2SCAN": 0.288, "unstrained_crystal": {"space_group": "Fm-3m (225)", "conventional_cell_to_which_the_indices_refer": {"r2SCAN": {"a_ang": 4.586}, "PBEsol": {"a_ang": 4.553}, "RPBE": {"a_ang": 4.619}}, "modulus_under_this_load_from_the_elastic_constants_r2SCAN_GPa": 327, "the_same_from_a_parabola_through_the_path's_first_three_points_r2SCAN_GPa": 327, "structure_r2SCAN": {"cell_ang": [[-1.621, -0.936, 2.648], [1.621, -0.936, 2.648], [0.0, 1.872, 2.648]], "atoms_ang": ["Zr 0.000 0.000 0.000", "N 0.000 0.000 3.972"]}}, "path_r2SCAN": {"columns": ["strain_percent", "stress_GPa", "energy_meV_per_atom", "volume_change_percent", "strain_along_x_percent", "strain_along_y_percent", "the_Zr–N_bond_that_stretches_most_ang"], "rows": ["0.0 | 0.0 | 0.0 | 0.0 | 0.0 | 0.0 | 2.293", "1.0 | 3.28 | 1.2 | 0.4 | -0.3 | -0.3 | 2.296", "2.5 | 8.22 | 7.6 | 1.1 | -0.7 | -0.7 | 2.302", "5.0 | 16.3 | 30.2 | 2.2 | -1.3 | -1.3 | 2.312", "7.5 | 24.4 | 67.2 | 3.4 | -1.9 | -1.9 | 2.323", "10.0 | 32.4 | 118.3 | 4.8 | -2.4 | -2.4 | 2.337", "12.5 | 40.1 | 182.9 | 6.2 | -2.8 | -2.8 | 2.351", "15.0 | 47.6 | 260.5 | 7.8 | -3.2 | -3.2 | 2.367", "17.5 | 54.7 | 350.4 | 9.5 | -3.5 | -3.5 | 2.385", "20.0 | 61.4 | 452.0 | 11.3 | -3.7 | -3.7 | 2.403", "22.5 | 67.5 | 564.2 | 13.2 | -3.9 | -3.9 | 2.423", "25.0 | 73.1 | 686.4 | 15.2 | -4.0 | -4.0 | 2.443", "27.5 | 78.1 | 817.4 | 17.3 | -4.1 | -4.1 | 2.465", "30.0 | 82.5 | 956.3 | 19.5 | -4.1 | -4.1 | 2.487", "32.5 | 86.3 | 1102.2 | 21.6 | -4.2 | -4.2 | 2.509", "35.0 | 89.5 | 1254.1 | 23.9 | -4.2 | -4.2 | 2.532", "37.5 | 92.0 | 1411.0 | 26.4 | -4.1 | -4.1 | 2.556", "40.0 | 93.3 | 1571.4 | 28.8 | -4.1 | -4.1 | 2.581", "42.5 | 94.1 | 1733.5 | 30.8 | -4.2 | -4.2 | 2.603", "45.0 | 93.7 | 1895.7 | 33.0 | -4.2 | -4.2 | 2.627", "47.5 | 92.1 | 2055.7 | 34.7 | -4.4 | -4.4 | 2.648", "50.0 | 89.5 | 2210.3 | 35.2 | -5.1 | -5.1 | 2.665"]}, "tests_of_stability_r2SCAN": {"columns": ["strain_percent", "lowest_phonon", "stiffness_of_the_softest_long_wave_GPa"], "rows": ["15.0 | 2.37 THz at q = (0, 0.5, -0.5) | 61.8", "17.5 | 1.63 THz at q = (0, 0.5, -0.5) | 37.8", "20.0 | 2.28i THz at q = (0.5, 0.5, 0) | 11.4", "22.5 | 4.89i THz at q = (0.5, 0.5, 0) | -13.8", "25.0 | 6.64i THz at q = (0.5, 0.5, 0) | -38.2", "37.5 | 11.79i THz at q = (1, 0, 0) | –"]}, "path_PBEsol_strain_percent_and_stress_GPa": "0.0 0.01; 1.0 3.23; 2.5 8.09; 5.0 16.1; 7.5 24.1; 10.0 32.1; 12.5 39.8; 15.0 47.4; 17.5 54.6; 20.0 61.2; 22.5 67.4; 25.0 73.0; 27.5 77.9; 30.0 82.2; 32.5 86.0; 35.0 89.2; 37.5 91.4; 40.0 92.7; 42.5 93.3; 45.0 92.5; 47.5 90.8", "path_RPBE_strain_percent_and_stress_GPa": "0.0 0.0; 1.0 2.99; 2.5 7.46; 5.0 14.8; 7.5 22.1; 10.0 29.3; 12.5 36.1; 15.0 42.9; 17.5 49.2; 20.0 55.1; 22.5 60.5; 25.0 65.4; 27.5 69.6; 30.0 73.4; 32.5 76.6; 35.0 79.2; 37.5 81.0; 40.0 82.0; 42.5 82.4; 45.0 81.7; 47.5 80.2", "at_the_highest_stress_r2SCAN": {"space_group": "R-3m (166)", "stresses_xx_yy_zz_yz_xz_xy_GPa_tension_positive": [-0.01, -0.01, 94.1, 0.0, 0.0, 0.0], "bonds_in_the_cell_with_their_lengths_unstrained_and_here_ang": ["6 Zr–N: 2.29 to 2.60"], "structure": {"cell_ang": [[-1.553, -0.897, 3.773], [1.553, -0.897, 3.773], [0.0, 1.794, 3.773]], "atoms_ang": ["Zr 0.000 0.000 0.000", "N 0.000 0.000 5.660"]}}, "run_times": ["r²SCAN relaxation of the crystal, in VASP (2 atoms): 193 s on 16 vCPUs (AMD EPYC).", "r²SCAN relaxations along the path, in VASP, 2 runs (2 atoms): 455 to 1,268 s each on 16 vCPUs (AMD EPYC).", "r²SCAN single point at the peak, and a trial of moments, in VASP (2 atoms): 284 s on 16 vCPUs (AMD EPYC).", "r²SCAN phonons and stiffness of the unstrained crystal, in VASP (32 atoms): 1,596 s on 32 vCPUs (AMD EPYC).", "r²SCAN phonons and stiffness of the strained crystal, in VASP, 6 runs (32 atoms): 1,976 to 2,874 s each on 32 vCPUs (AMD EPYC, Intel Xeon).", "PBEsol relaxation of the crystal, in VASP (2 atoms): 30 s on 16 vCPUs (AMD EPYC).", "PBEsol relaxations along the path, in VASP (2 atoms): 420 s on 16 vCPUs (Intel Xeon).", "RPBE relaxation of the crystal, in VASP (2 atoms): 33 s on 16 vCPUs (AMD EPYC).", "RPBE relaxations along the path, in VASP (2 atoms): 649 s on 16 vCPUs (AMD EPYC)."]}